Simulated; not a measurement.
{"formula": "CsSbPoO6", "space_group": "Imma", "property": "band gap", "method": {"name": "HSE06, without phonons or spin–orbit coupling, but for the values that name the coupling", "program": "dft", "known_error": "In our tests on 31 oxides and halides of Zn, Cd, Ga, In, Ge, Sn or Sb, HSE06's gap was nearly always narrower than the measured one, by 0.55 eV on average."}, "notes": ["HSE06's band edges were sought on its k-mesh, at points where the ground state's bands lie at or near their edges, and where its own levels pointed to a narrower gap. So a place that symmetry doesn't fix is usually taken from those bands, and is only rough.", "The change that spin–orbit coupling makes to the gap is from HSE06 made self-consistent with it.", "Coordinates of k are in the reciprocal axes of the conventional cell.", "The remaining notes are on the crystal's structure and ground state.", "Rough estimates, from structures that learned potentials relaxed, put some other structures of this formula higher, and DFT didn't calculate them.", "Nearly all the compounds of Po from which the hull is built are copies of like elements' compounds, so a missing competing phase is likelier than usual."], "values": {"band_gap_eV": 1.16, "gap_type": "indirect", "valence_top_at": "near k = (0.66, 0.01, 0)", "conduction_bottom_at": "Γ", "least_direct_gap_eV": 1.32, "least_direct_gap_at": "Γ", "band_gap_with_spin_orbit_eV": 1.2, "least_direct_gap_with_spin_orbit_eV": 1.36}, "structure": {"cell": {"a": 7.326, "b": 7.551, "c": 10.5}, "sites": [["Cs", "4e", 0, 0.25, 0.6143], ["Sb", "4c", 0.25, 0.25, 0.25], ["Po", "4a", 0, 0, 0], ["O", "4e", 0, 0.25, 0.3131], ["O", "4e", 0, 0.25, 0.9194], ["O", "16j", 0.2051, 0.0583, 0.1235]], "relaxed_in": "r²SCAN", "starting_structure": "a guess, made by putting other elements into another crystal's structure, with its cell estimated from like compounds, by learned potentials and a fit to DFT's volumes"}, "ground_state": {"method": "r²SCAN", "program": "dft", "energy_above_hull_meV_per_atom": 26, "band_gap_eV": 0.33, "band_gap_with_spin_orbit_eV": 0.36, "magnetic_order": "none"}, "notes_on_the_results": {"notes": ["The coupling changes the ground state's gap by at most a third, and on average narrows its direct gaps by under a third of the least one, so the bands are taken not to be inverted by it."]}, "run_times": {"this_property": ["HSE06 single point with band energies, 3 runs (18 atoms): from 39 s (3×3×3 k-mesh, bands at 5 k-points) to 50 s (45 k-points, bands at 6 k-points) on 16 vCPUs (Intel Xeon), summing to 2.3 min.", "HSE06+SOC single point with band energies (18 atoms, 45 k-points, bands at 2 k-points): 10 min on 32 vCPUs (Intel Xeon).", "Together these used 5.9 vCPU-hours."]}}